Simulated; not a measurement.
{"formula": "Fr4As2O5", "space_group": "Cm", "property": "relaxed structure and formation energy", "method": {"name": "r²SCAN+rVV10", "program": "dft", "known_error": "On compounds with a large volume per atom in our tests, it missed measured formation enthalpies by 0.06 eV per atom and volumes by 1.7% on average."}, "notes": ["The values with spin–orbit coupling rest on a further run, with no atom moved. All the others leave it out.", "The hull is built from a list of measured and predicted phases of these elements, in the same method. Most of those were relaxed by a learned potential and then loosely by DFT, which in a few left the potential's cell as it was.", "A label such as Fr1 counts that element's sites, in the structure's order.", "Our list of phases has no other structure of this formula, so none was compared.", "Nearly all the compounds of Fr from which the hull is built are copies of like elements' compounds, so a missing competing phase is likelier than usual.", "Francium has no stable isotope, so this crystal is radioactive.", "The gap in r²SCAN+rVV10 is typically 20 to 30% too narrow, by our tests."], "structure": {"cell": {"a": 10.609, "b": 6.866, "c": 7.952, "beta": 100.36}, "sites": [["Fr", "2a", 0, 0, 0], ["Fr", "2a", -0.0028, 0, 0.495], ["Fr", "2a", 0.3283, 0, 0.8266], ["Fr", "2a", 0.6642, 0, 0.1635], ["As", "2a", 0.3633, 0, 0.3303], ["As", "2a", 0.6413, 0, 0.6766], ["O", "2a", 0.5271, 0, 0.4712], ["O", "4b", 0.0919, 0.3018, 0.7829], ["O", "4b", 0.3837, 0.1971, 0.2028]], "relaxed_in": "r²SCAN+rVV10", "before_relaxation": {"source": "a guess, made by putting other elements into another crystal's structure, with its cell estimated from like compounds, by learned potentials and a fit to DFT's volumes", "space_group": "Cm", "cell": {"a": 10.868, "b": 6.955, "c": 8.159, "beta": 99.95}, "sites": [["Fr", "2a", 0, 0, 0], ["Fr", "2a", 0.0013, 0, 0.496], ["Fr", "2a", 0.3299, 0, 0.8387], ["Fr", "2a", 0.6679, 0, 0.1583], ["As", "2a", 0.3721, 0, 0.3365], ["As", "2a", 0.6436, 0, 0.6806], ["O", "2a", 0.5411, 0, 0.4651], ["O", "4b", 0.0864, 0.2989, 0.7811], ["O", "4b", 0.3876, 0.2007, 0.205]]}}, "values": {"formation_energy_eV_per_atom": -1.673, "energy_above_hull_meV_per_atom": 50, "band_gap_eV": 2.83, "gap_is_direct": true, "least_direct_gap_eV": 2.83, "density_g_per_cm3": 6.54, "volume_Å3_per_atom": 25.9, "magnetic_order": "none", "formation_energy_with_spin_orbit_eV_per_atom": -1.675, "band_gap_with_spin_orbit_eV": 2.83, "least_direct_gap_with_spin_orbit_eV": 2.83, "dimensions_of_bonding": 3, "is_polar": true, "nearest_neighbours_Å": {"As–O": 1.73, "Fr–O": 2.97}, "neighbours": {"Fr1": "4 O (2 at 2.97 and 2 at 3.03 Å), 8 Fr at 3.94 to 4.01 Å and 2 As at 4.19 and 4.26 Å [FrO₄As₂ octahedron, uneven bonds, angles 85 to 95°; 2 more O at 4.32 Å]", "Fr2": "6 O (2 at 3.12, 2 at 3.19 and 2 at 3.46 Å), 6 As at 3.85 to 4.32 Å and 4 Fr (1 at 3.94, 1 at 4.00 and 2 at 4.01 Å)", "Fr3": "7 O (6 at 3.18 to 3.24 and 1 at 3.82 Å), 5 As at 3.72 to 4.04 Å and 5 Fr at 3.97 to 4.05 Å", "Fr4": "7 O at 3.06 to 3.33 Å", "As1 and As2": "3 O at 1.73 to 1.89 Å and 9 Fr at 3.67 to 4.32 Å", "O1": "2 As at 1.85 and 1.89 Å (155° apart) and 4 Fr (1 at 3.06, 2 at 3.46 and 1 at 3.82 Å)", "O2 and O3": "1 As at 1.73 Å and 5 Fr at 2.97 to 3.33 Å"}, "lowest_mixture_of_other_formulas": [{"formula": "Fr3AsO4", "space_group": "Pnma", "share_of_atoms": 0.909, "formation_energy_eV_per_atom": -1.856, "structure_is_by_analogy": true}, {"formula": "Fr3As11", "space_group": "C2/c", "share_of_atoms": 0.053, "formation_energy_eV_per_atom": -0.346, "structure_is_by_analogy": true}, {"formula": "Fr3As7", "space_group": "Pbca", "share_of_atoms": 0.038, "formation_energy_eV_per_atom": -0.459, "structure_is_by_analogy": true}], "energy_above_that_mixture_meV_per_atom": 50}, "notes_on_the_results": {"notes": ["DFT reaches this structure both by itself and after a learned potential has taken the relaxation's first steps. No distortion of lower symmetry was looked for, except any that an order of spins or orbitals brings, so the crystal may be unstable against one.", "Through its 3 O, each As shares a corner with 1 As (As–O–As 155°). That count leaves out Fr.", "The formation energy is relative to bcc Fr (a calculated form, as the solid has never been made), grey As and O₂ molecules.", "The relaxed crystal is itself among the listed phases, one built by analogy with a form of Cs₄Sb₂O₅.", "No moments survive from a start with parallel spins.", "The band gap is direct, at Γ."]}, "run_times": {"relaxation_and_ground_state": ["The learned potential PET-MAD, first guess at the structure, which DFT may not use (11 atoms): 18 s on 4 vCPUs (Intel Xeon).", "r²SCAN+rVV10 single point, 3 runs (11 atoms): from 59 s (24 k-points) to 2.6 min (36 k-points, spin-polarised) on 4 vCPUs (Intel Xeon), summing to 6.0 min.", "r²SCAN+rVV10 single point (11 atoms, 144 k-points): 32 s on 16 vCPUs (Intel Xeon).", "r²SCAN+rVV10 relaxation (11 atoms, 36 k-points, 8 steps): 46 s on 16 vCPUs (AMD EPYC).", "r²SCAN+rVV10 relaxation (11 atoms, 18 k-points, 8 steps): 5.5 min on 4 vCPUs (Intel Xeon).", "r²SCAN+rVV10 single point with band energies (11 atoms, 36 k-points, bands at 77 k-points): 47 s on 16 vCPUs (Intel Xeon).", "r²SCAN+rVV10 single point with band energies (11 atoms, 36 k-points, bands at 20 k-points): 91 s on 4 vCPUs (Intel Xeon).", "r²SCAN+rVV10+SOC single point with band energies (11 atoms, 24 k-points, bands at 11 k-points): 76 s on 16 vCPUs (Intel Xeon).", "Together these used 1.8 vCPU-hours."]}}